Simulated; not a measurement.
{"formula": "Nb12MoO33", "space_group": "P1", "property": "infrared spectrum", "method": {"name": "r²SCAN, from the harmonic vibrations at Γ and the Born charges", "program": "dft", "known_error": "In our tests of r²SCAN on 200 measured infrared and Raman lines of 41 crystals, half of the frequencies were within 1.6% and nine in ten within 7%, soft ones worst, but no intensity was compared with a measurement."}, "notes": ["By symmetry, the optical modes are 135A, seen in both Raman and infrared spectra.", "Only a few kinds of bond are examined in naming a mode's motion, so it may also stretch others.", "The lines are at their harmonic, transverse frequencies. Stability away from Γ wasn't calculated. Intensities are areas, averaged over directions and for a mole of the formula as it's written. A relative one has the largest as 100. Only the main shares of the kinetic energy are given.", "The remaining notes are on the crystal's structure and ground state.", "The gap in r²SCAN is typically 20 to 30% too narrow, by our tests."], "values": {"infrared_active_lines": 135, "strongest_line_cm-1": 737, "its_intensity_km_per_mol": 14051, "total_intensity_km_per_mol": 107919, "highest_polar_longitudinal_frequency_cm-1": 1009, "lines": [{"frequency_cm-1": 51, "symmetry": "A", "relative_intensity": 2, "raman_active": true, "kinetic_energy": "Nb 67%, O 28%"}, {"frequency_cm-1": 60, "symmetry": "A", "relative_intensity": 0, "raman_active": true, "kinetic_energy": "Nb 82%, O 18%"}, {"frequency_cm-1": 61, "symmetry": "A", "relative_intensity": 0, "raman_active": true, "kinetic_energy": "Nb 92%"}, {"frequency_cm-1": 66, "symmetry": "A", "relative_intensity": 0, "raman_active": true, "kinetic_energy": "Nb 82%, O 17%"}, {"frequency_cm-1": 67, "symmetry": "A", "relative_intensity": 0, "raman_active": true, "kinetic_energy": "Nb 83%, O 16%"}, {"frequency_cm-1": 75, "symmetry": "A", "relative_intensity": 0, "raman_active": true, "kinetic_energy": "Nb 90%"}, {"frequency_cm-1": 79, "symmetry": "A", "relative_intensity": 2, "raman_active": true, "kinetic_energy": "Nb 66%, O 26%"}, {"frequency_cm-1": 83, "symmetry": "A", "relative_intensity": 0, "raman_active": true, "kinetic_energy": "Nb 78%, O 18%"}, {"frequency_cm-1": 85, "symmetry": "A", "relative_intensity": 0, "raman_active": true, "kinetic_energy": "Nb 78%, O 22%"}, {"frequency_cm-1": 87, "symmetry": "A", "relative_intensity": 0, "raman_active": true, "kinetic_energy": "Nb 83%, O 16%"}, {"frequency_cm-1": 95, "symmetry": "A", "relative_intensity": 0, "raman_active": true, "kinetic_energy": "O 93%"}, {"frequency_cm-1": 101, "symmetry": "A", "relative_intensity": 2, "raman_active": true, "kinetic_energy": "Mo 51%, O 25%, Nb 25%"}, {"frequency_cm-1": 111, "symmetry": "A", "relative_intensity": 0, "raman_active": true, "kinetic_energy": "Nb 93%"}, {"frequency_cm-1": 115, "symmetry": "A", "relative_intensity": 0, "raman_active": true, "kinetic_energy": "Nb 79%, O 21%"}, {"frequency_cm-1": 117, "symmetry": "A", "relative_intensity": 0, "raman_active": true, "kinetic_energy": "Nb 76%, O 20%"}, {"frequency_cm-1": 118, "symmetry": "A", "relative_intensity": 0, "raman_active": true, "kinetic_energy": "Nb 85%"}, {"frequency_cm-1": 120, "symmetry": "A", "relative_intensity": 3, "raman_active": true, "kinetic_energy": "Nb 67%, O 21%"}, {"frequency_cm-1": 123, "symmetry": "A", "relative_intensity": 0, "raman_active": true, "kinetic_energy": "Nb 81%, O 18%"}, {"frequency_cm-1": 124, "symmetry": "A", "relative_intensity": 1, "raman_active": true, "kinetic_energy": "Nb 65%, O 28%"}, {"frequency_cm-1": 128, "symmetry": "A", "relative_intensity": 0, "raman_active": true, "kinetic_energy": "O 64%, Nb 36%"}, {"frequency_cm-1": 132, "symmetry": "A", "relative_intensity": 17, "raman_active": true, "kinetic_energy": "O 46%, Nb 41%"}, {"frequency_cm-1": 138, "symmetry": "A", "relative_intensity": 0, "raman_active": true, "kinetic_energy": "O 71%, Nb 29%"}, {"frequency_cm-1": 141, "symmetry": "A", "relative_intensity": 9, "raman_active": true, "kinetic_energy": "O 45%, Nb 30%, Mo 25%"}, {"frequency_cm-1": 156, "symmetry": "A", "relative_intensity": 5, "raman_active": true, "kinetic_energy": "O 88%"}, {"frequency_cm-1": 157, "symmetry": "A", "relative_intensity": 0, "raman_active": true, "kinetic_energy": "Nb 52%, O 48%"}, {"frequency_cm-1": 159, "symmetry": "A", "relative_intensity": 20, "raman_active": true, "kinetic_energy": "O 58%, Nb 25%, Mo 17%"}, {"frequency_cm-1": 163, "symmetry": "A", "relative_intensity": 0, "raman_active": true, "kinetic_energy": "O 57%, Nb 43%"}, {"frequency_cm-1": 166, "symmetry": "A", "relative_intensity": 2, "raman_active": true, "kinetic_energy": "O 69%, Nb 28%"}, {"frequency_cm-1": 168, "symmetry": "A", "relative_intensity": 0, "raman_active": true, "kinetic_energy": "O 86%"}, {"frequency_cm-1": 182, "symmetry": "A", "relative_intensity": 16, "raman_active": true, "kinetic_energy": "O 50%, Nb 49%"}, {"frequency_cm-1": 188, "symmetry": "A", "relative_intensity": 15, "raman_active": true, "kinetic_energy": "O 72%, Nb 26%"}, {"frequency_cm-1": 192, "symmetry": "A", "relative_intensity": 2, "raman_active": true, "kinetic_energy": "O 89%"}, {"frequency_cm-1": 192, "symmetry": "A", "relative_intensity": 0, "raman_active": true, "kinetic_energy": "O 64%, Nb 36%"}, {"frequency_cm-1": 194, "symmetry": "A", "relative_intensity": 22, "raman_active": true, "kinetic_energy": "O 67%, Nb 32%"}, {"frequency_cm-1": 198, "symmetry": "A", "relative_intensity": 3, "raman_active": true, "kinetic_energy": "O 72%, Nb 27%"}, {"frequency_cm-1": 198, "symmetry": "A", "relative_intensity": 12, "raman_active": true, "kinetic_energy": "O 85%"}, {"frequency_cm-1": 201, "symmetry": "A", "relative_intensity": 0, "raman_active": true, "kinetic_energy": "O 70%, Nb 30%"}, {"frequency_cm-1": 213, "symmetry": "A", "relative_intensity": 18, "raman_active": true, "kinetic_energy": "O 72%, Nb 24%"}, {"frequency_cm-1": 215, "symmetry": "A", "relative_intensity": 8, "raman_active": true, "kinetic_energy": "O 76%, Nb 23%"}, {"frequency_cm-1": 216, "symmetry": "A", "relative_intensity": 4, "raman_active": true, "kinetic_energy": "O 81%, Nb 17%"}, {"frequency_cm-1": 218, "symmetry": "A", "relative_intensity": 2, "raman_active": true, "kinetic_energy": "O 71%, Nb 28%"}, {"frequency_cm-1": 222, "symmetry": "A", "relative_intensity": 6, "raman_active": true, "kinetic_energy": "O 72%, Nb 26%"}, {"frequency_cm-1": 224, "symmetry": "A", "relative_intensity": 4, "raman_active": true, "kinetic_energy": "O 74%, Nb 24%"}, {"frequency_cm-1": 229, "symmetry": "A", "relative_intensity": 2, "raman_active": true, "kinetic_energy": "O 91%"}, {"frequency_cm-1": 232, "symmetry": "A", "relative_intensity": 24, "raman_active": true, "kinetic_energy": "O 82%, Nb 17%"}, {"frequency_cm-1": 233, "symmetry": "A", "relative_intensity": 14, "raman_active": true, "kinetic_energy": "O 72%, Nb 27%"}, {"frequency_cm-1": 239, "symmetry": "A", "relative_intensity": 14, "raman_active": true, "kinetic_energy": "O 81%, Nb 17%"}, {"frequency_cm-1": 242, "symmetry": "A", "relative_intensity": 2, "raman_active": true, "kinetic_energy": "O 77%, Nb 22%"}, {"frequency_cm-1": 245, "symmetry": "A", "relative_intensity": 6, "raman_active": true, "kinetic_energy": "O 86%"}, {"frequency_cm-1": 246, "symmetry": "A", "relative_intensity": 12, "raman_active": true, "kinetic_energy": "O 76%, Nb 24%"}, {"frequency_cm-1": 247, "symmetry": "A", "relative_intensity": 0, "raman_active": true, "kinetic_energy": "O 86%"}, {"frequency_cm-1": 253, "symmetry": "A", "relative_intensity": 3, "raman_active": true, "kinetic_energy": "O 74%, Nb 24%"}, {"frequency_cm-1": 254, "symmetry": "A", "relative_intensity": 0, "raman_active": true, "kinetic_energy": "O 92%"}, {"frequency_cm-1": 257, "symmetry": "A", "relative_intensity": 0, "raman_active": true, "kinetic_energy": "O 80%, Nb 19%"}, {"frequency_cm-1": 257, "symmetry": "A", "relative_intensity": 0, "raman_active": true, "kinetic_energy": "O 78%, Nb 21%"}, {"frequency_cm-1": 259, "symmetry": "A", "relative_intensity": 0, "raman_active": true, "kinetic_energy": "O 88%"}, {"frequency_cm-1": 261, "symmetry": "A", "relative_intensity": 0, "raman_active": true, "kinetic_energy": "O 90%"}, {"frequency_cm-1": 262, "symmetry": "A", "relative_intensity": 0, "raman_active": true, "kinetic_energy": "O 84%"}, {"frequency_cm-1": 263, "symmetry": "A", "relative_intensity": 0, "raman_active": true, "kinetic_energy": "O 91%"}, {"frequency_cm-1": 267, "symmetry": "A", "relative_intensity": 0, "raman_active": true, "kinetic_energy": "O 82%, Nb 15%"}, {"frequency_cm-1": 269, "symmetry": "A", "relative_intensity": 0, "raman_active": true, "kinetic_energy": "O 75%, Nb 25%"}, {"frequency_cm-1": 271, "symmetry": "A", "relative_intensity": 10, "raman_active": true, "kinetic_energy": "O 88%"}, {"frequency_cm-1": 272, "symmetry": "A", "relative_intensity": 3, "raman_active": true, "kinetic_energy": "O 87%"}, {"frequency_cm-1": 273, "symmetry": "A", "relative_intensity": 1, "raman_active": true, "kinetic_energy": "O 85%"}, {"frequency_cm-1": 274, "symmetry": "A", "relative_intensity": 0, "raman_active": true, "kinetic_energy": "O 83%, Nb 16%"}, {"frequency_cm-1": 275, "symmetry": "A", "relative_intensity": 1, "raman_active": true, "kinetic_energy": "O 89%"}, {"frequency_cm-1": 275, "symmetry": "A", "relative_intensity": 0, "raman_active": true, "kinetic_energy": "O 85%"}, {"frequency_cm-1": 281, "symmetry": "A", "relative_intensity": 0, "raman_active": true, "kinetic_energy": "O 96%"}, {"frequency_cm-1": 284, "symmetry": "A", "relative_intensity": 2, "raman_active": true, "kinetic_energy": "O 71%, Nb 28%"}, {"frequency_cm-1": 286, "symmetry": "A", "relative_intensity": 1, "raman_active": true, "kinetic_energy": "O 69%, Nb 29%"}, {"frequency_cm-1": 287, "symmetry": "A", "relative_intensity": 0, "raman_active": true, "kinetic_energy": "O 55%, Nb 44%"}, {"frequency_cm-1": 291, "symmetry": "A", "relative_intensity": 0, "raman_active": true, "kinetic_energy": "O 67%, Nb 31%"}, {"frequency_cm-1": 293, "symmetry": "A", "relative_intensity": 3, "raman_active": true, "kinetic_energy": "O 66%, Nb 33%"}, {"frequency_cm-1": 299, "symmetry": "A", "relative_intensity": 5, "raman_active": true, "kinetic_energy": "O 77%, Nb 22%"}, {"frequency_cm-1": 299, "symmetry": "A", "relative_intensity": 2, "raman_active": true, "kinetic_energy": "O 55%, Nb 44%"}, {"frequency_cm-1": 305, "symmetry": "A", "relative_intensity": 7, "raman_active": true, "kinetic_energy": "O 87%"}, {"frequency_cm-1": 311, "symmetry": "A", "relative_intensity": 0, "raman_active": true, "kinetic_energy": "O 65%, Nb 35%"}, {"frequency_cm-1": 316, "symmetry": "A", "relative_intensity": 0, "raman_active": true, "kinetic_energy": "Nb 62%, O 38%"}, {"frequency_cm-1": 321, "symmetry": "A", "relative_intensity": 0, "raman_active": true, "kinetic_energy": "O 95%"}, {"frequency_cm-1": 323, "symmetry": "A", "relative_intensity": 0, "raman_active": true, "kinetic_energy": "O 61%, Nb 38%"}, {"frequency_cm-1": 329, "symmetry": "A", "relative_intensity": 0, "raman_active": true, "kinetic_energy": "O 75%, Nb 25%"}, {"frequency_cm-1": 330, "symmetry": "A", "relative_intensity": 0, "raman_active": true, "kinetic_energy": "O 92%"}, {"frequency_cm-1": 338, "symmetry": "A", "relative_intensity": 0, "raman_active": true, "kinetic_energy": "O 93%"}, {"frequency_cm-1": 349, "symmetry": "A", "relative_intensity": 0, "raman_active": true, "kinetic_energy": "O 76%, Nb 24%"}, {"frequency_cm-1": 368, "symmetry": "A", "relative_intensity": 0, "raman_active": true, "kinetic_energy": "O 95%"}, {"frequency_cm-1": 368, "symmetry": "A", "relative_intensity": 0, "raman_active": true, "kinetic_energy": "O 74%, Nb 26%"}, {"frequency_cm-1": 373, "symmetry": "A", "relative_intensity": 0, "raman_active": true, "kinetic_energy": "O 94%"}, {"frequency_cm-1": 377, "symmetry": "A", "relative_intensity": 0, "raman_active": true, "kinetic_energy": "O 74%, Nb 25%"}, {"frequency_cm-1": 384, "symmetry": "A", "relative_intensity": 0, "raman_active": true, "kinetic_energy": "O 97%"}, {"frequency_cm-1": 391, "symmetry": "A", "relative_intensity": 0, "raman_active": true, "kinetic_energy": "O 91%"}, {"frequency_cm-1": 398, "symmetry": "A", "relative_intensity": 1, "raman_active": true, "kinetic_energy": "O 94%"}, {"frequency_cm-1": 418, "symmetry": "A", "relative_intensity": 0, "raman_active": true, "kinetic_energy": "O 85%, Nb 15%"}, {"frequency_cm-1": 425, "symmetry": "A", "relative_intensity": 0, "raman_active": true, "kinetic_energy": "O 56%, Nb 44%"}, {"frequency_cm-1": 440, "symmetry": "A", "relative_intensity": 0, "raman_active": true, "kinetic_energy": "O 69%, Nb 31%"}, {"frequency_cm-1": 444, "symmetry": "A", "relative_intensity": 0, "raman_active": true, "kinetic_energy": "O 95%", "motion": "stretches Nb–O"}, {"frequency_cm-1": 448, "symmetry": "A", "relative_intensity": 0, "raman_active": true, "kinetic_energy": "O 85%, Nb 15%"}, {"frequency_cm-1": 448, "symmetry": "A", "relative_intensity": 0, "raman_active": true, "kinetic_energy": "O 87%", "motion": "stretches Nb–O"}, {"frequency_cm-1": 453, "symmetry": "A", "relative_intensity": 0, "raman_active": true, "kinetic_energy": "O 92%", "motion": "stretches Nb–O"}, {"frequency_cm-1": 458, "symmetry": "A", "relative_intensity": 2, "raman_active": true, "kinetic_energy": "O 89%", "motion": "stretches Nb–O"}, {"frequency_cm-1": 461, "symmetry": "A", "relative_intensity": 3, "raman_active": true, "kinetic_energy": "O 76%, Nb 23%"}, {"frequency_cm-1": 461, "symmetry": "A", "relative_intensity": 13, "raman_active": true, "kinetic_energy": "O 73%, Nb 26%"}, {"frequency_cm-1": 465, "symmetry": "A", "relative_intensity": 4, "raman_active": true, "kinetic_energy": "O 82%, Nb 18%"}, {"frequency_cm-1": 467, "symmetry": "A", "relative_intensity": 26, "raman_active": true, "kinetic_energy": "O 85%, Nb 15%", "motion": "stretches Nb–O"}, {"frequency_cm-1": 468, "symmetry": "A", "relative_intensity": 75, "raman_active": true, "kinetic_energy": "O 94%", "motion": "stretches Nb–O"}, {"frequency_cm-1": 470, "symmetry": "A", "relative_intensity": 0, "raman_active": true, "kinetic_energy": "O 95%", "motion": "stretches Nb–O"}, {"frequency_cm-1": 474, "symmetry": "A", "relative_intensity": 6, "raman_active": true, "kinetic_energy": "O 84%, Nb 16%"}, {"frequency_cm-1": 475, "symmetry": "A", "relative_intensity": 14, "raman_active": true, "kinetic_energy": "O 55%, Nb 44%"}, {"frequency_cm-1": 559, "symmetry": "A", "relative_intensity": 24, "raman_active": true, "kinetic_energy": "O 96%", "motion": "stretches Nb–O"}, {"frequency_cm-1": 575, "symmetry": "A", "relative_intensity": 0, "raman_active": true, "kinetic_energy": "O 96%", "motion": "stretches Nb–O"}, {"frequency_cm-1": 589, "symmetry": "A", "relative_intensity": 0, "raman_active": true, "kinetic_energy": "O 99%", "motion": "stretches Nb–O"}, {"frequency_cm-1": 591, "symmetry": "A", "relative_intensity": 0, "raman_active": true, "kinetic_energy": "O 99%", "motion": "stretches Nb–O"}, {"frequency_cm-1": 595, "symmetry": "A", "relative_intensity": 20, "raman_active": true, "kinetic_energy": "O 94%", "motion": "stretches Nb–O"}, {"frequency_cm-1": 599, "symmetry": "A", "relative_intensity": 0, "raman_active": true, "kinetic_energy": "O 98%", "motion": "stretches Nb–O"}, {"frequency_cm-1": 599, "symmetry": "A", "relative_intensity": 0, "raman_active": true, "kinetic_energy": "O 83%, Nb 17%", "motion": "stretches Nb–O"}, {"frequency_cm-1": 603, "symmetry": "A", "relative_intensity": 0, "raman_active": true, "kinetic_energy": "O 99%", "motion": "stretches Nb–O"}, {"frequency_cm-1": 607, "symmetry": "A", "relative_intensity": 0, "raman_active": true, "kinetic_energy": "O 99%", "motion": "stretches Nb–O"}, {"frequency_cm-1": 649, "symmetry": "A", "relative_intensity": 13, "raman_active": true, "kinetic_energy": "O 85%", "motion": "stretches Nb–O"}, {"frequency_cm-1": 658, "symmetry": "A", "relative_intensity": 0, "raman_active": true, "kinetic_energy": "O 83%, Nb 17%", "motion": "stretches Nb–O"}, {"frequency_cm-1": 675, "symmetry": "A", "relative_intensity": 50, "raman_active": true, "kinetic_energy": "O 89%", "motion": "stretches Nb–O"}, {"frequency_cm-1": 699, "symmetry": "A", "relative_intensity": 0, "raman_active": true, "kinetic_energy": "O 85%", "motion": "stretches Nb–O"}, {"frequency_cm-1": 716, "symmetry": "A", "relative_intensity": 78, "raman_active": true, "kinetic_energy": "O 90%", "motion": "stretches Nb–O"}, {"frequency_cm-1": 737, "symmetry": "A", "relative_intensity": 100, "raman_active": true, "kinetic_energy": "O 91%", "motion": "stretches Nb–O"}, {"frequency_cm-1": 741, "symmetry": "A", "relative_intensity": 3, "raman_active": true, "kinetic_energy": "O 89%", "motion": "stretches Nb–O"}, {"frequency_cm-1": 821, "symmetry": "A", "relative_intensity": 20, "raman_active": true, "kinetic_energy": "O 88%", "motion": "stretches Nb–O"}, {"frequency_cm-1": 841, "symmetry": "A", "relative_intensity": 8, "raman_active": true, "kinetic_energy": "O 85%", "motion": "stretches Mo–O and Nb–O"}, {"frequency_cm-1": 858, "symmetry": "A", "relative_intensity": 2, "raman_active": true, "kinetic_energy": "O 91%", "motion": "stretches Nb–O"}, {"frequency_cm-1": 900, "symmetry": "A", "relative_intensity": 0, "raman_active": true, "kinetic_energy": "O 95%", "motion": "stretches Nb–O"}, {"frequency_cm-1": 915, "symmetry": "A", "relative_intensity": 1, "raman_active": true, "kinetic_energy": "O 94%", "motion": "stretches Nb–O"}, {"frequency_cm-1": 948, "symmetry": "A", "relative_intensity": 0, "raman_active": true, "kinetic_energy": "O 100%", "motion": "stretches Mo–O"}, {"frequency_cm-1": 982, "symmetry": "A", "relative_intensity": 0, "raman_active": true, "kinetic_energy": "O 91%", "motion": "stretches Nb–O"}, {"frequency_cm-1": 988, "symmetry": "A", "relative_intensity": 0, "raman_active": true, "kinetic_energy": "O 90%", "motion": "stretches Nb–O"}, {"frequency_cm-1": 991, "symmetry": "A", "relative_intensity": 0, "raman_active": true, "kinetic_energy": "O 92%", "motion": "stretches Nb–O"}, {"frequency_cm-1": 991, "symmetry": "A", "relative_intensity": 0, "raman_active": true, "kinetic_energy": "O 91%", "motion": "stretches Nb–O"}, {"frequency_cm-1": 998, "symmetry": "A", "relative_intensity": 0, "raman_active": true, "kinetic_energy": "O 93%", "motion": "stretches Nb–O"}, {"frequency_cm-1": 1008, "symmetry": "A", "relative_intensity": 0, "raman_active": true, "kinetic_energy": "O 93%", "motion": "stretches Nb–O"}]}, "structure": {"cell": {"a": 3.822, "b": 11.373, "c": 15.068, "alpha": 83.55, "beta": 82.77, "gamma": 80.34}, "sites": [["Nb", "1a", 0, 0, 0], ["Nb", "1a", 0.0145, 0.2375, 0.6678], ["Nb", "1a", 0.0901, 0.4723, 0.3324], ["Nb", "1a", 0.1669, 0.9077, 0.7603], ["Nb", "1a", 0.2147, 0.1429, 0.4242], ["Nb", "1a", 0.3398, 0.8138, 0.5188], ["Nb", "1a", 0.6001, 0.7538, 0.0548], ["Nb", "1a", 0.7091, 0.4247, 0.1494], ["Nb", "1a", 0.7624, 0.66, 0.8134], ["Nb", "1a", 0.8244, 0.0953, 0.2413], ["Nb", "1a", 0.9137, 0.3302, 0.9059], ["Nb", "1a", 0.9329, 0.5676, 0.5737], ["Mo", "1a", 0.2133, 0.7838, 0.2868], ["O", "1a", 0.0124, 0.5293, 0.4425], ["O", "1a", 0.0357, 0.6541, 0.2727], ["O", "1a", 0.0713, 0.8041, 0.0556], ["O", "1a", 0.0872, 0.9426, 0.883], ["O", "1a", 0.1118, 0.063, 0.7119], ["O", "1a", 0.1369, 0.1846, 0.5365], ["O", "1a", 0.1607, 0.3093, 0.3679], ["O", "1a", 0.186, 0.4379, 0.1839], ["O", "1a", 0.2427, 0.7079, 0.8065], ["O", "1a", 0.2588, 0.8481, 0.6356], ["O", "1a", 0.2863, 0.9663, 0.4627], ["O", "1a", 0.3126, 0.0914, 0.2777], ["O", "1a", 0.3799, 0.3329, 0.918], ["O", "1a", 0.417, 0.6125, 0.5575], ["O", "1a", 0.4318, 0.7525, 0.3849], ["O", "1a", 0.4981, 0.8151, 0.1888], ["O", "1a", 0.5147, 0.9551, 0.0162], ["O", "1a", 0.5484, 0.2347, 0.6557], ["O", "1a", 0.6109, 0.4762, 0.2959], ["O", "1a", 0.6429, 0.6013, 0.1109], ["O", "1a", 0.6713, 0.7195, 0.938], ["O", "1a", 0.6868, 0.8597, 0.7672], ["O", "1a", 0.7386, 0.1297, 0.3897], ["O", "1a", 0.7663, 0.2583, 0.2058], ["O", "1a", 0.7888, 0.383, 0.0371], ["O", "1a", 0.8172, 0.5047, 0.8618], ["O", "1a", 0.8427, 0.625, 0.6906], ["O", "1a", 0.8617, 0.7635, 0.518], ["O", "1a", 0.8921, 0.9135, 0.3009], ["O", "1a", 0.9134, 0.0383, 0.1312], ["O", "1a", 0.9413, 0.1583, 0.9605], ["O", "1a", 0.9638, 0.2838, 0.7869], ["O", "1a", 0.9897, 0.4093, 0.6131]], "relaxed_in": "r²SCAN", "starting_structure": "a guess, made by putting other elements into another crystal's structure, and relaxing or resizing it with learned potentials"}, "ground_state": {"method": "r²SCAN", "program": "dft", "energy_above_hull_meV_per_atom": 0, "magnetic_order": "none"}, "notes_on_the_results": {"notes": ["The Born charges, as means over directions and each element's atoms, are 7.67 for Nb, 4.89 for Mo and −2.94 for O. A line's dipole needn't follow from the mean Born charges, since their principal values run from 6.44 to 9.41 for Nb and from −7.23 to −0.74 for O."]}, "run_times": {"this_property": ["r²SCAN DFPT Γ-point phonons, permittivity and Born charges with their ground state (46 atoms, 28 k-points, further k-points of its own for the field's response): 17 min on 16 vCPUs (Intel Xeon)."]}}